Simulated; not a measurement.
{"series": "Adsorption of the compounds MF4 on hydroxylated anatase TiO₂(001), with 4.7 terminal OH per nm²", "what_changes": "the central atom M", "about": "These values are gathered from the members' own records, and the series may have further members that aren't given here. A pair of members is compared in the methods that have both. The methods disagree on it if two put it in opposite orders, each by more than any stated margin, and it's otherwise too close to tell if one is within that margin. Signs are counted likewise. A percentage is null where the mean size is within the margin. Agreement between methods doesn't show that they're right.", "quantities": [{"quantity": "adsorption energy, in eV", "methods_and_checks": ["Plane-wave PAW DFT, with one adsorbate in a periodic slab's cell. A learned potential proposed the poses, r²SCAN+rVV10 relaxed the best, and the other functionals took its lowest structure, which they relaxed again on metals and left as it was elsewhere, so another form may be lower in them. Each value is for the lowest structure found in which the adsorbate stays whole, counted from the clean slab and the free adsorbate, and is negative for binding. A member that reacted in every start, or in effect in its lowest structure, is missing. Reactions weren't searched for and no barrier was calculated, so a member with no remark on a lower product may be only metastable too. Members can also differ in their cell, as each one's coverage shows, and unlike surfaces in their slab's thickness and in how fully they're ended."], "members": [{"member": "CF4", "note": "0.8 per nm²; no bond to the surface; its class is unchecked against measurements", "r²SCAN+rVV10": -0.28, "rev-vdW-DF2": -0.18, "RPBE-D3": -0.17, "HSE06-D3": -0.21, "ωB97M-V": -0.26}, {"member": "SiF4", "note": "0.8 per nm²; Si bonded to the surface's O at 1.66 Å; its class is unchecked against measurements; its own record has a doubt", "r²SCAN+rVV10": -1.14, "rev-vdW-DF2": -0.74, "RPBE-D3": -0.39, "HSE06-D3": -1.02, "ωB97M-V": -1.16}, {"member": "SF4", "note": "0.8 per nm²; hydrogen-bonded; the search also met a lower product of a reaction, at -2.54 eV in r²SCAN+rVV10; its class is unchecked against measurements", "r²SCAN+rVV10": -0.56, "rev-vdW-DF2": -0.53, "RPBE-D3": -0.45, "HSE06-D3": -0.52, "ωB97M-V": -0.48}, {"member": "TiF4", "note": "0.8 per nm²; Ti bonded to the surface's O at 1.92 Å, hydrogen-bonded, with 1 Ti–F bond much stretched, reaching below the outermost atoms; its class is unchecked against measurements; its own record has a doubt", "r²SCAN+rVV10": -1.6, "rev-vdW-DF2": -1.01, "RPBE-D3": -0.47, "HSE06-D3": -1.3, "ωB97M-V": -1.45}, {"member": "HfF4", "note": "0.8 per nm²; Hf bonded to the surface's O at 2.14 Å; its class is unchecked against measurements", "r²SCAN+rVV10": -2.49, "rev-vdW-DF2": -1.62, "RPBE-D3": -0.75, "HSE06-D3": -2.06, "ωB97M-V": -2.58}], "agreement": {"margin": 0.05, "all methods": {"on_each_member's_sign": {"agree": 5, "disagree": 0}, "on_each_pair's_order": {"agree": 8, "disagree": 1, "too_close_to_tell": 1}}, "rev-vdW-DF2 against r²SCAN+rVV10": {"on_each_member's_sign": {"agree": 5, "disagree": 0}, "on_each_pair's_order": {"agree": 10, "disagree": 0}, "mean_difference": 0.398, "mean_absolute_difference_as_percent_of_the_mean_size": 32.8, "mean_absolute_difference_in_changes_between_members_as_percent_of_their_mean_size": 39.7}, "RPBE-D3 against r²SCAN+rVV10": {"on_each_member's_sign": {"agree": 5, "disagree": 0}, "on_each_pair's_order": {"agree": 8, "disagree": 1, "too_close_to_tell": 1}, "mean_difference": 0.768, "mean_absolute_difference_as_percent_of_the_mean_size": 63.3, "mean_absolute_difference_in_changes_between_members_as_percent_of_their_mean_size": 78.4}, "HSE06-D3 against r²SCAN+rVV10": {"on_each_member's_sign": {"agree": 5, "disagree": 0}, "on_each_pair's_order": {"agree": 10, "disagree": 0}, "mean_difference": 0.192, "mean_absolute_difference_as_percent_of_the_mean_size": 15.8, "mean_absolute_difference_in_changes_between_members_as_percent_of_their_mean_size": 18.5}, "ωB97M-V against r²SCAN+rVV10": {"on_each_member's_sign": {"agree": 5, "disagree": 0}, "on_each_pair's_order": {"agree": 10, "disagree": 0}, "mean_difference": 0.028, "mean_absolute_difference_as_percent_of_the_mean_size": 5.9, "mean_absolute_difference_in_changes_between_members_as_percent_of_their_mean_size": 10.6}}}]}